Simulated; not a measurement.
{"series": "Light impurities in NbC, at C vacancies", "what_changes": "the guest", "about": "These values are gathered from the members' own records, and the series may have further members that aren't given here. A pair of members is compared in the methods that have both. The methods disagree on it if two put it in opposite orders, each by more than any stated margin, and it's otherwise too close to tell if one is within that margin. Signs are counted likewise. A percentage is null where the mean size is within the margin. Agreement between methods doesn't show that they're right.", "quantities": [{"quantity": "the static solution energy from the guest's element, with the removed atom going to its own pure element, in eV", "methods_and_checks": ["Calculated in VASP, in an ideal crystal, at r²SCAN's structures, which began from learned potentials' searches. The other methods are single points. We found no sound measurement for this sort of guest and host, so these values are unchecked."], "members": [{"member": "H", "note": "The guest's element is taken as H₂ gas. Its own record lists a doubt.", "r²SCAN": 0.12, "r²SCAN+rVV10": 0.14, "PBEsol": -0.12, "RPBE": 0.14}, {"member": "B", "note": "The guest's element is taken as α-rhombohedral B. Its own record lists a doubt.", "r²SCAN": 0.18, "r²SCAN+rVV10": 0.19, "PBEsol": 0.19, "RPBE": 0.15}, {"member": "N", "note": "The guest's element is taken as N₂ gas. Its own record lists a doubt.", "r²SCAN": -1.0, "r²SCAN+rVV10": -1.13, "PBEsol": -1.08, "RPBE": -0.42}, {"member": "O", "note": "The guest's element is taken as O₂ gas. Its own record lists a doubt.", "r²SCAN": -3.03, "r²SCAN+rVV10": -3.11, "PBEsol": -2.77, "RPBE": -2.31}, {"member": "F", "note": "The guest's element is taken as F₂ gas. Its own record lists a doubt.", "r²SCAN": -2.67, "r²SCAN+rVV10": -2.67, "PBEsol": -2.13, "RPBE": -1.98}, {"member": "Cl", "note": "The guest's element is taken as Cl₂ gas. Its own record lists a doubt.", "r²SCAN": 1.89, "r²SCAN+rVV10": 1.75, "PBEsol": 2.07, "RPBE": 2.51}], "agreement": {"margin": 0.03, "all methods": {"on_each_member's_sign": {"agree": 5, "disagree": 1}, "on_each_pair's_order": {"agree": 14, "disagree": 0, "too_close_to_tell": 1}}, "r²SCAN+rVV10 against r²SCAN": {"on_each_member's_sign": {"agree": 6, "disagree": 0}, "on_each_pair's_order": {"agree": 15, "disagree": 0}, "mean_difference": -0.0533, "mean_absolute_difference_as_percent_of_the_mean_size": 4.3, "mean_absolute_difference_in_changes_between_members_as_percent_of_their_mean_size": 3.8}, "PBEsol against r²SCAN": {"on_each_member's_sign": {"agree": 5, "disagree": 1}, "on_each_pair's_order": {"agree": 15, "disagree": 0}, "mean_difference": 0.112, "mean_absolute_difference_as_percent_of_the_mean_size": 14.7, "mean_absolute_difference_in_changes_between_members_as_percent_of_their_mean_size": 14.9}, "RPBE against r²SCAN": {"on_each_member's_sign": {"agree": 6, "disagree": 0}, "on_each_pair's_order": {"agree": 14, "disagree": 0, "too_close_to_tell": 1}, "mean_difference": 0.433, "mean_absolute_difference_as_percent_of_the_mean_size": 29.9, "mean_absolute_difference_in_changes_between_members_as_percent_of_their_mean_size": 16.9}}}, {"quantity": "the static binding energy of an interstitial guest to the vacancy, positive where they attract, in eV", "methods_and_checks": ["Calculated in VASP, in an ideal crystal, at r²SCAN's structures, which began from learned potentials' searches. The other methods are single points. We found no sound measurement for this sort of guest and host, so these values are unchecked."], "members": [{"member": "H", "note": "Its own record lists a doubt.", "r²SCAN": 1.96, "r²SCAN+rVV10": 2.02, "PBEsol": 2.16, "RPBE": 1.97}, {"member": "B", "note": "Its own record lists a doubt.", "r²SCAN": 3.27, "r²SCAN+rVV10": 3.36, "PBEsol": 3.08, "RPBE": 2.99}, {"member": "N", "note": "Its own record lists a doubt.", "r²SCAN": 4.83, "r²SCAN+rVV10": 4.96, "PBEsol": 4.76, "RPBE": 4.51}, {"member": "O", "note": "Its own record lists a doubt.", "r²SCAN": 4.55, "r²SCAN+rVV10": 4.65, "PBEsol": 4.34, "RPBE": 4.17}, {"member": "F", "note": "Its own record lists a doubt.", "r²SCAN": 4.11, "r²SCAN+rVV10": 4.2, "PBEsol": 3.88, "RPBE": 3.78}, {"member": "Cl", "note": "Its own record lists a doubt.", "r²SCAN": 4.94, "r²SCAN+rVV10": 5.05, "PBEsol": 4.7, "RPBE": 4.5}], "agreement": {"margin": 0.03, "all methods": {"on_each_member's_sign": {"agree": 6, "disagree": 0}, "on_each_pair's_order": {"agree": 14, "disagree": 1}}, "r²SCAN+rVV10 against r²SCAN": {"on_each_member's_sign": {"agree": 6, "disagree": 0}, "on_each_pair's_order": {"agree": 15, "disagree": 0}, "mean_difference": 0.0967, "mean_absolute_difference_as_percent_of_the_mean_size": 2.5, "mean_absolute_difference_in_changes_between_members_as_percent_of_their_mean_size": 2.1}, "PBEsol against r²SCAN": {"on_each_member's_sign": {"agree": 6, "disagree": 0}, "on_each_pair's_order": {"agree": 14, "disagree": 1}, "mean_difference": -0.123, "mean_absolute_difference_as_percent_of_the_mean_size": 4.8, "mean_absolute_difference_in_changes_between_members_as_percent_of_their_mean_size": 13.5}, "RPBE against r²SCAN": {"on_each_member's_sign": {"agree": 6, "disagree": 0}, "on_each_pair's_order": {"agree": 14, "disagree": 0, "too_close_to_tell": 1}, "mean_difference": -0.29, "mean_absolute_difference_as_percent_of_the_mean_size": 7.4, "mean_absolute_difference_in_changes_between_members_as_percent_of_their_mean_size": 12.8}}}]}